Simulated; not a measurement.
{"series": "Core-level shifts of Sb in rutile GeO₂", "what_changes": "its site, its partner and the charge", "about": "These values are gathered from the members' own records, and the series may have further members that aren't given here. A pair of members is compared in the methods that have both. The methods disagree on it if two put it in opposite orders, each by more than any stated margin, and it's otherwise too close to tell if one is within that margin. Signs are counted likewise. A percentage is null where the mean size is within the margin. Agreement between methods doesn't show that they're right.", "quantities": [{"quantity": "its Sb 3d shift, against the line of Sb_Ge(+1) in the same crystal, in eV", "methods_and_checks": ["Each is a ΔSCF shift in VASP, with a whole core hole, on r²SCAN's structure in a cell of 144 sites, and is positive for a higher binding energy. A small v is a vacancy. This method missed its lab check: r²SCAN's shifts of hosts' atoms were a mean 56% off those measured for the same bonds at surfaces, at interfaces and in films, mostly too large at charged defects and too small at neutral ones, and its shifts of guests were 89% off. That of Si–H in silicon had the wrong sign, and no metal's line was checked."], "members": [{"member": "Al_Ge–Sb_Ge(0)", "note": "The Sb has 6 O at 1.93 to 1.97 Å.", "r²SCAN": -0.44, "HSE06": -0.44, "PBEsol": -0.41}, {"member": "As_Ge–Sb_Ge(0)", "note": "The Sb has 6 O at 1.91 to 1.97 Å.", "r²SCAN": -0.74, "HSE06": -0.74, "PBEsol": -0.69}, {"member": "F_O–Sb_Ge(0)", "note": "The Sb has 5 O at 2.02 to 2.16 Å and 1 F at 2.35 Å.", "r²SCAN": -2.42, "HSE06": -2.47, "PBEsol": -2.14}, {"member": "Ga_Ge–Sb_Ge(0)", "note": "The Sb has 6 O at 1.93 to 1.97 Å.", "r²SCAN": -0.47, "HSE06": -0.47, "PBEsol": -0.45}, {"member": "Sb_Ge–Si_Ge(+1)", "note": "The Sb has 6 O at 1.95 to 1.96 Å.", "r²SCAN": 0.02, "HSE06": 0.02, "PBEsol": 0.03}, {"member": "Sb_Ge–v_Ge(-3)", "note": "The Sb has 6 O at 1.86 to 2.05 Å.", "r²SCAN": -1.82, "HSE06": -1.83, "PBEsol": -1.75}, {"member": "Sb_Ge–v_O(+1)", "note": "The Sb has 5 O at 2.00 to 2.11 Å.", "r²SCAN": -1.15, "HSE06": -1.15, "PBEsol": -1.03}], "agreement": {"margin": 0.1, "all methods": {"on_each_member's_sign": {"agree": 6, "disagree": 0, "too_close_to_tell": 1}, "on_each_pair's_order": {"agree": 20, "disagree": 0, "too_close_to_tell": 1}}, "HSE06 against r²SCAN": {"on_each_member's_sign": {"agree": 6, "disagree": 0, "too_close_to_tell": 1}, "on_each_pair's_order": {"agree": 20, "disagree": 0, "too_close_to_tell": 1}, "mean_difference": -0.00857, "mean_absolute_difference_as_percent_of_the_mean_size": 0.8, "mean_absolute_difference_in_changes_between_members_as_percent_of_their_mean_size": 1.6}, "PBEsol against r²SCAN": {"on_each_member's_sign": {"agree": 6, "disagree": 0, "too_close_to_tell": 1}, "on_each_pair's_order": {"agree": 20, "disagree": 0, "too_close_to_tell": 1}, "mean_difference": 0.0829, "mean_absolute_difference_as_percent_of_the_mean_size": 8.2, "mean_absolute_difference_in_changes_between_members_as_percent_of_their_mean_size": 9.8}}}]}